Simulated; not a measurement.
{"formula": "SrPd2SnSi", "space_group": "P4/nmm", "property": "orbital make-up of the electronic states", "method": {"name": "r²SCAN, with Löwdin's projections of the states", "program": "our DFT code", "known_error": "In our tests on 61 crystals, our DFT code and VASP agreed within 0.05 eV on a centre and 1 point on a share nine times in ten, but another choice of orbitals often changes a share by 10 to 60% of itself, and typically moves a centre by 0.1 eV, or by 0.3 for an early metal's d and 0.7 for a metal's p."}, "notes": ["Our DFT code projects the states on free atoms' orbitals, made orthogonal by Löwdin's method, and our own script averages over energy, so counts and shares are approximate.", "A shell's centre is the mean energy of the middle 80% of its filled states, over all its element's atoms, and its marks are the means around their 10% and 90% points. Its count includes its share of the bonds, so a formally empty shell has one too.", "Energies are from the Fermi level, and states are counted down to −12 eV, or −17 for Sn 5s, Sn 5p and Si 3p. A shell may have gaps between its marks, so its centre is a mean and needn't be a level. Weight in a distant band can pull a mark far out, and the centre too.", "Densities of states are of both spins, and are converged to about 5%, except beside narrow peaks and in dips. Those at the Fermi level are averaged over about 0.1 eV, so beside a steep edge they take in its tail.", "The rest of the states lies in shells that aren't named, such as most elements' outer s, or in no orbital, as between the atoms. Most metals' empty p shells aren't projected on, so their neighbours' counts and shares take in part of that weight.", "The empty d shell of Sr is projected on for the shares, and not for the counts.", "The d shell of Sr is wide enough to take in part of the neighbours' states, so its weight at the Fermi level can be too high.", "These states are calculated without spin–orbit coupling, which would split Sn 5p."], "values": {"filled_shells": {"Pd 4d": {"electrons_per_atom": 9.4, "centre_eV": -3.56, "lower_mark_eV": -5.0, "upper_mark_eV": -2.1}, "Sn 5s": {"electrons_per_atom": 1.5, "centre_eV": -7.44, "lower_mark_eV": -10.0, "upper_mark_eV": -1.9}, "Sn 5p": {"electrons_per_atom": 2.9, "centre_eV": -3.02, "lower_mark_eV": -6.9, "upper_mark_eV": -0.5}, "Si 3p": {"electrons_per_atom": 3.0, "centre_eV": -3.21, "lower_mark_eV": -5.3, "upper_mark_eV": -0.5}}, "states_at_the_fermi_level_per_eV_per_atom": 0.47, "mean_states_per_eV_per_atom_in_ranges_from_the_fermi_level": {"−1.5 to 0 eV": 0.48, "−0.3 to 0 eV": 0.46, "0 to 0.3 eV": 0.4, "0 to 1.5 eV": 0.39}, "shares_at_the_fermi_level_percent": {"Si 3p": 28, "Pd 4d": 23, "Sr 4d": 20, "Sn 5p": 18, "Sn 5s": 3, "the rest": 9}, "states_at_the_fermi_level_per_eV_per_atom_of_its_element": {"Sr 4d": 0.46, "Pd 4d": 0.27, "Sn 5s": 0.059, "Sn 5p": 0.42, "Si 3p": 0.65}}, "structure": {"origin_choice": 2, "cell": {"a": 4.439, "c": 10.477}, "sites": [["Sr", "2c", 0.25, 0.25, 0.2358], ["Pd", "2a", 0.75, 0.25, 0], ["Pd", "2c", 0.25, 0.25, 0.6624], ["Sn", "2b", 0.75, 0.25, 0.5], ["Si", "2c", 0.25, 0.25, 0.893]], "relaxed_in": "r²SCAN", "starting_structure": "a guess, made by putting other elements into another crystal's structure, and relaxing or resizing it with learned potentials"}, "ground_state": {"method": "r²SCAN", "program": "our DFT code", "energy_above_hull_meV_per_atom": 0, "magnetic_order": "none"}, "notes_on_the_results": {"notes": ["Within 1.5 eV of the Fermi level the density of states, per eV and atom and averaged over about 0.1 eV, is highest (0.59) at −0.90 eV. Within 1.5 eV of the Fermi level it is lowest (0.32) at the upper end of that range."]}, "run_times": {"this_property": ["Our DFT code, r²SCAN single point with density of states, 2 runs (10 atoms, 256 k-points, 1,575-point k-mesh for the density of states): 18 to 26 s each on 16 vCPUs (AMD EPYC).", "Of these, the runs added for the analysis of the shells (methods run: r²SCAN) used 6.9 vCPU-minutes.", "Of these, the runs added for the analysis of the Fermi level (methods run: r²SCAN) used 4.8 vCPU-minutes.", "A calculation may also rest on runs that weren't added for it."]}}